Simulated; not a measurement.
{"property": "local vibrational modes of a defect", "host": "wurtzite ZnO", "formula": "ZnO", "defect": "Na on a site of Zn paired with an interstitial H", "symbol": "Na_Zn–H_i", "charge": "0", "space_group_of_the_host": "P6_3mc", "series": ["Local modes of an interstitial H paired with another defect, in wurtzite ZnO", "Local modes of Na_Zn–H_i in wurtzite ZnO, by charge", "Local modes of Na_Zn–H_i(0) across hosts"], "method": "Every value is calculated by DFT, and not measured, in the plane-wave PAW program VASP 6.6.1, and is in the meta-GGA r²SCAN unless it's under another method's name. The cell has 72 sites, on the lattice of r²SCAN in our DFT code, with one mean-value k-point, a cutoff of 500 eV and the PAW files H_GW, Na_pv, O_GW_new and Zn_GW. Each run began with a rough one in PBEsol. The form and spin that it starts from were the lowest at this charge in HSE06, in a search of many sites, shapes and spins in our DFT code, on an earlier build, in which this charge is stable for some Fermi levels. That leaves out states whose carrier spreads into the host's bands. Such a search misses a lower form in about 4% of cases. r²SCAN relaxed that start, and moved the light atom (H#1) by ±0.02 Å along three axes. The other force constants began as the perfect supercell's in r²SCAN, with guessed springs for new bonds. Those that a local mode needs were then calculated, by further moves along it, until at least 95% of it lay along calculated moves. That analysis is by our own code. To compare methods, the screened hybrid HSE06 and the GGAs PBEsol and RPBE were each set to relax the defect in that cell, and to move it there along the highest of those modes, up to three (only the highest of a degenerate set), allowing for a small change in their shape. All keep that one lattice. Each method's own would change its values. A stretch's anharmonic levels solve Schrödinger's equation on r²SCAN's curve along that mode alone. That leaves out its coupling to bends, rotation and the neighbours' own motion, which matters most for H between two atoms or in a strong hydrogen bond. There is no dispersion term, spin–orbit coupling, temperature or zero-point expansion of the lattice.", "lab_check": "For modes of H, r²SCAN passed a check against 43 measured lines, mostly stretches, in Si, Ge, III–V and II–VI compounds and oxides. Taking the anharmonic fundamental where one is given, it was 3.3% off on average and 12% at worst, and its changes between defects in one host were 15% off, with the right sign in all 61 that were over 3%. Ten of those stretches have only a harmonic value, which was 5% too high on average. With the same anharmonic shifts, HSE06 was about 4% off (mostly too high), PBEsol 6% (mostly too low) and RPBE 3%. Over both H and heavier atoms, 45 isotope shifts were 4.6% off. Most of the measured lines were read in abstracts, reviews and tables, and no mode in a gap of the host's bands was among them.", "known_error": "In 95 defects in oxides, nitrides and other crystals with wide gaps, a cell of about twice this size changed local modes by 0.5% on average and 2.6% at most, but for one that relaxed otherwise. A 2×2×2 k-mesh changed those of about 120 defects by 0.2% on average and 3% at most. Harder PAW files at 950 eV changed 115 defects' modes by 0.5% on average and 7% at most. Moving every atom changed three defects' by at most 0.2%. A mode near a band's edge can count as local in one cell and not in another, and one can be missed if it's weakly localised, above all in a gap, or if it lies mostly on a displaced neighbour. Under 1,000 cm⁻¹ HSE06's values, which come from its forces, are now and then rough. ", "definitions": "A local mode here lies outside the perfect crystal's phonon bands (over 1% above their top, or in a gap and 2.5% clear of them), and has at least 30% of its kinetic energy on the light atoms and their neighbours. The defect's other atoms may have modes of their own, which are given apart, and only where they were calculated and lie over 2% above the bands. The point group is that of the atoms within about 3 Å of the defect, to 0.05 Å. Modes that it makes degenerate are given as one, at their mean, since the cell's shape and its k-points can split them, and can lower the point group too. Wavenumbers are harmonic unless they're called anharmonic, and are for each element's commonest isotope. Whether a mode shows in infrared absorption or Raman scattering isn't calculated. A light atom's force constants and own wavenumbers are with every other atom held, along its three principal axes, and aren't lines of a spectrum. Its quartiles are those of the wavenumbers among which its kinetic energy along that axis is shared once all atoms move. Inside the host's bands these are rough, since they rest mostly on the perfect crystal's force constants, and are no sharp lines. A small v is a vacancy.", "structure_in_r²SCAN": {"shape": "One Na lies on a 4-fold site of Zn, with 4 O at 2.18 to 2.26 Å. One H lies between the sites, with 1 O at 0.97 Å. Those two atoms are 3.23 Å apart.", "point_group": "Cs", "atoms_Å": {"H#1": "0.000 0.000 0.000", "O#2": "-0.814 -0.460 0.272", "Na#3": "-2.682 -1.527 0.958", "O#4": "2.024 -0.666 0.407"}, "largest_force_left_eV/Å": 0.004}, "electrons_in_r²SCAN": {"net_spin_μB": 0, "least_gap_within_one_spin_at_the_k_point_eV": 2.32, "energies_of_other_net_spins_above_it_unrelaxed_eV": {"2 μB": 2.3}}, "top_of_the_host's_phonon_bands_in_r²SCAN": "584 cm⁻¹, from the force constants of a perfect cell of 140 sites. Those lack the long-range field of the longest longitudinal optical waves, which may lie higher, or in a gap. Without that field a gap among the optical bands can also close, and a mode in it then isn't listed.", "local_modes": [{"r²SCAN_wavenumber_cm⁻¹": 3576, "degeneracy": 1, "lies": "513% above the host's phonon bands", "motion": "It mainly stretches O#2–H#1.", "shares_of_its_kinetic_energy": {"H#1": 0.94, "O#2": 0.06}, "moves_for_a_longest_of_1": {"H#1": "0.83 0.47 -0.29", "O#2": "-0.05 -0.03 0.02"}, "changes_of_bonds_with_those_moves": {"H#1–O#2": 1.06}, "direction_of_H#1's_move": "73° from the c axis", "isotopes_in_r²SCAN": [{"change": "D in place of H at H#1", "wavenumber_cm⁻¹": 2603, "shift_cm⁻¹": -973.4, "ratio_of_H's_to_D's": 1.374}, {"change": "¹⁸O in place of ¹⁶O at O#2", "wavenumber_cm⁻¹": 3565, "shift_cm⁻¹": -11.6}], "anharmonic_in_r²SCAN": {"fundamental_cm⁻¹": 3396, "change_from_the_harmonic_%": -5.0, "first_overtone_cm⁻¹": 6602, "fundamental_with_D_cm⁻¹": 2508, "ratio_of_H's_to_D's": 1.354, "change_in_O#2–H#1_in_Å_and_energy_in_eV": ["-0.254 2.909", "-0.127 0.496", "0.000 0.000", "0.127 0.268", "0.254 0.818", "0.381 1.418", "0.508 1.969"]}, "by_method_cm⁻¹": {"r²SCAN": 3576, "HSE06": 3661, "PBEsol": 3400, "RPBE": 3499}, "methods'_range_as_%_of_their_mean": 7.4}, {"r²SCAN_wavenumber_cm⁻¹": 883, "degeneracy": 1, "lies": "51% above the host's phonon bands", "motion": "H#1 moves across its bond to O#2: a bend, or wag.", "shares_of_its_kinetic_energy": {"H#1": 0.96}, "moves_for_a_longest_of_1": {"H#1": "0.24 0.16 0.96"}, "direction_of_H#1's_move": "17° from the c axis", "isotopes_in_r²SCAN": [{"change": "D in place of H at H#1", "wavenumber_cm⁻¹": 641, "shift_cm⁻¹": -241.5, "ratio_of_H's_to_D's": 1.377}], "by_method_cm⁻¹": {"r²SCAN": 883, "HSE06": 898, "PBEsol": 854, "RPBE": 865}, "methods'_range_as_%_of_their_mean": 5.0}, {"r²SCAN_wavenumber_cm⁻¹": 840, "degeneracy": 1, "lies": "44% above the host's phonon bands", "motion": "H#1 moves across its bond to O#2: a bend, or wag.", "shares_of_its_kinetic_energy": {"H#1": 0.94}, "moves_for_a_longest_of_1": {"H#1": "0.50 -0.87 0.02"}, "direction_of_H#1's_move": "89° from the c axis", "isotopes_in_r²SCAN": [{"change": "D in place of H at H#1", "wavenumber_cm⁻¹": 621, "shift_cm⁻¹": -218.4, "ratio_of_H's_to_D's": 1.352}], "by_method_cm⁻¹": {"r²SCAN": 840, "HSE06": 848, "PBEsol": 800, "RPBE": 819}, "methods'_range_as_%_of_their_mean": 5.8}, {"r²SCAN_wavenumber_cm⁻¹": 332, "degeneracy": 1, "lies": "in the gap between the host's phonon bands, from 269 to 379 cm⁻¹", "motion": "It's mostly a motion of other atoms, with under a tenth of its kinetic energy on H#1.", "shares_of_its_kinetic_energy": {"O#2": 0.63, "Na#3": 0.18, "H#1": 0.04}, "moves_for_a_longest_of_1": {"H#1": "-0.84 -0.46 0.24", "O#2": "-0.80 -0.47 0.37", "Na#3": "0.37 0.22 -0.16", "O#4": "-0.15 0.03 -0.02"}, "isotopes_in_r²SCAN": [{"change": "D in place of H at H#1", "wavenumber_cm⁻¹": 326, "shift_cm⁻¹": -6.1, "ratio_of_H's_to_D's": 1.019}, {"change": "¹⁸O in place of ¹⁶O at O#2", "wavenumber_cm⁻¹": 320, "shift_cm⁻¹": -11.7}]}], "light_atoms_in_r²SCAN": [{"atom": "H#1", "neighbours_Å": {"O#2": 0.974}, "nearest_N_O_or_F_that_it_faces": "O#4, at 2.17 Å from it and 2.85 Å from O#2, with an angle of 126° at the H", "principal_axes": [{"axis": "-0.83 -0.47 0.29", "force_constant_eV/Å²": 44.7, "own_wavenumber_cm⁻¹": 3471, "quartiles_cm⁻¹": [3580, 3580, 3580]}, {"axis": "0.24 0.16 0.96", "force_constant_eV/Å²": 2.8, "own_wavenumber_cm⁻¹": 869, "quartiles_cm⁻¹": [880, 880, 880]}, {"axis": "-0.50 0.87 -0.02", "force_constant_eV/Å²": 2.49, "own_wavenumber_cm⁻¹": 819, "quartiles_cm⁻¹": [840, 840, 840]}], "harmonic_zero_point_energy_saved_by_D_meV": 91}], "bonds_by_method_Å": {"H#1–O#2": {"r²SCAN": 0.974, "HSE06": 0.969, "PBEsol": 0.99, "RPBE": 0.979}, "H#1···O#4": {"r²SCAN": 2.169, "HSE06": 2.163, "PBEsol": 2.131, "RPBE": 2.144}}, "host_crystal": {"primitive_cell_Å": ["3.2354 0.0000 0.0000", "-1.6177 2.8020 0.0000", "0.0000 0.0000 5.2115"], "supercell_matrices": {"72 sites": [[-1, -3, -1], [1, 3, -1], [3, 0, -1]]}}, "run_times": ["r²SCAN relaxation, force constants and local modes, in VASP, in the small cell (73 atoms): 3,303 s on 16 vCPUs (AMD EPYC).", "HSE06 relaxation and displacements, in VASP, in the small cell (73 atoms): 1,710 s on 32 vCPUs (Intel Xeon).", "PBEsol relaxation and displacements, in VASP, in the small cell (73 atoms): 581 s on 16 vCPUs (AMD EPYC).", "RPBE relaxation and displacements, in VASP, in the small cell (73 atoms): 603 s on 16 vCPUs (AMD EPYC).", "r²SCAN single point at another spin, in VASP, in the small cell (73 atoms): 300 s on 16 vCPUs (AMD EPYC)."]}